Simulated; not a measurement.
{"formula": "Y10IrSb5", "space_group": "Pmc2_1", "property": "magnetic ground state among collinear orders", "method": {"name": "r²SCAN+rVV10", "program": "dft", "known_error": "On metals with no moment on V to Ni or in an f shell in our tests, it told rightly whether a magnet has a net moment or is an antiferromagnet in 4 of 7, gave moments to 7 of 18 that have no magnetic order, and made weak magnets' moments several times too large. Its competing phases and elements may have used any of our builds. Put on one zero, their energies agreed within 0.13 meV per atom in nine of ten, but about one magnetic run in fifty ended in another state."}, "notes": ["The moments are spins alone, and a site's is that within a sphere whose radius is about 0.4 of its atom's shortest bond.", "A label such as Y2 counts that element's sites, in the structure's order.", "The values with spin–orbit coupling rest on a further run, with no atom moved and the spins started along c. All the others leave it out.", "r²SCAN+rVV10 can give a metal moments that are too large, or that the real one lacks, and can choose the wrong order."], "caution": "Some of these results are doubtful; see the notes after them.", "structure": {"cell": {"a": 9.175, "b": 7.974, "c": 12.021}, "sites": [["Y", "2a", 0, 0.0881, -0.0017], ["Y", "2a", 0, 0.1995, 0.287], ["Y", "2a", 0, 0.3802, 0.5907], ["Y", "2b", 0.5, 0.0948, 0], ["Y", "2b", 0.5, 0.2715, 0.2842], ["Y", "2b", 0.5, 0.423, 0.5622], ["Y", "4c", 0.1867, 0.4338, 0.8557], ["Y", "4c", 0.2814, 0.0679, 0.7192], ["Ir", "2a", 0, 0.1721, 0.7759], ["Sb", "2b", 0.5, 0.3412, 0.8114], ["Sb", "4c", 0.2425, 0.3169, 0.1151], ["Sb", "4c", 0.259, 0.1848, 0.4591]], "relaxed_in": "r²SCAN+rVV10", "starting_structure": "a guess, made by putting other elements into another crystal's structure, and relaxing or resizing it with learned potentials"}, "values": {"magnetic_order": "ferromagnetic", "kind_of_order_is_decided_in_this_method": true, "net_moment_μB_per_formula_unit": 2.31, "magnetisation_T": 0.061, "site_moments_μB": {"Y2": 0.04, "Y3": 0.08, "Y4": 0.08, "Y5": 0.15, "Y6": 0.18, "Y7": 0.08, "Y8": 0.08}, "spin_polarisation_at_fermi_level_percent": -2, "with_spin_orbit": {"sizes_of_spin_moments_μB": {"Y": {"from": 0.03, "to": 0.18}}, "net_spin_moment_μB_per_formula_unit": 2.26}, "without_it_on_the_same_k_points": {"sizes_of_spin_moments_μB": {"Y": {"from": 0.03, "to": 0.18}}, "net_spin_moment_μB_per_formula_unit": 2.37}, "list_of_orders": [{"order": "parallel spins", "energy_meV_per_magnetic_atom": 0}, {"order": "parallel spins on Y6 with the smaller Y6 opposed (0.2 μB on only 1/4 of the Y)", "energy_meV_per_magnetic_atom": 5.6}, {"order": "spins opposed in all of the Y6–Y6 pairs at 6.13 Å", "energy_meV_per_magnetic_atom": 6.1}]}, "ground_state": {"method": "r²SCAN+rVV10", "program": "dft", "energy_above_hull_meV_per_atom": 9}, "notes_on_the_results": {"notes": ["By their coarse meshes of k-points, the list's energies can be several meV off.", "The polarisation is averaged over about 0.1 eV, and is negative since it favours the minority spin.", "This is the lowest state found from 14 collinear starts. The list's distances and energies, per magnetic atom, are from rougher runs with fewer k-points, on the structure relaxed from parallel spins. With the full k-points, and relaxed only where that promised a gain, the best other state lies 6.9 meV per magnetic atom higher. Most of the moment lies outside the spheres of the atoms that count as magnetic, so these energies aren't couplings between those atoms' spins. The list leaves out further states, from +9.4 up. The atoms that count as magnetic here are 1/5 of the Y."]}}